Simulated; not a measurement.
{"material": "R3m InSe(0001) on P4/nmm SrHCl(001)", "family": "junctions of semiconductors and insulators", "design": {"substrate": "SrHCl", "film": "InSe R3m", "fit": 1}, "method": "One abrupt interface between two stoichiometric slabs in vacuum, at 0 K, with the film strained to the substrate. Indices are on the axes of each space group's standard setting. Each crystal was relaxed beforehand in r²SCAN+rVV10 in VASP. The learned potential PET-MAD ranked its faces and endings, and with D3 chose the arrangement, and but for magnetic metals and some other magnets set the film's thinning and inner displacements and each slab's far face, which DFT holds as they are. r²SCAN+rVV10 in our DFT code (PAW, 480 eV, dipole correction) relaxed up to 6 Å on each side of the interface, and the same atoms of each slab alone, for up to three pairs of endings. The values are those of the pair with the highest work of separation less the cost of its two cuts, which is the potential's less what the bare slabs gain in DFT. Band edges are those of the unstrained bulk crystals in HSE06, plus any spin–orbit shift from r²SCAN in VASP, lined up by the atoms' potentials in each slab's middle, and followed to the interface along any field there.", "check_against_measurements": {"summary": "The valence offsets were compared with published measurements on 103 pairs, whatever face was measured, and the conduction offsets on 40, many of them derived from measured gaps. They were 0.91 and 0.93 eV off (root mean square). Half of the valence offsets were within 0.38 eV, but 19 missed by over 1 eV, and the worst by 3.9 eV. Sorted afterwards, those with a face that is said to be made neutral by a partly filled plane, or with a warning of a field, did no better than predicting no change, and those with a gap of over 6 eV were about 1.2 eV off. The work and the dipole are unchecked. About a fifth of the library was added after this comparison: most of its magnets, ordered alloys and semimetals, every crystal of over 24 atoms, and those with Pr, Nd or a noble gas.", "properties": {"valence offset": {"bar": "missed, with a mean error in a change of 0.92 eV, against a bar of 0.35 and 1.76 for predicting no change", "least_change_taken_as_resolved": "0.95 eV"}, "conduction offset": {"bar": "missed, with a mean error in a change of 0.70 eV, against a bar of 0.35 and 1.42 for predicting no change", "least_change_taken_as_resolved": "0.95 eV"}}}, "known_limit": "Our DFT code often warns that a k-mesh, which is shifted off Γ, lacks the crystal's symmetry. For 107 bulk crystals with that warning, the HSE06 gaps were within 0.1 eV of VASP's. Its effect on the slabs is untested.", "warnings": ["Nothing tests how far the two crystals would react in time, or whether this interface could be grown. Other faces, endings or oxygen contents can give very different values."], "substrate": {"formula": "SrHCl", "space_group": "P4/nmm", "lattice_lengths_A": [4.085, 4.085, 6.942], "face": "(001)", "cells_in_the_ending": 1, "outer_planes_before_relaxing": "Cl, Sr at 1.0 Å, H₂ at 2.4 Å", "on_the_relaxed_bare_face": "each element's outermost atom lies at a depth of 0.0 Å for Cl, 1.1 Å for Sr and 2.5 Å for H", "hse06_gap_eV": 5.04, "r2scan_rvv10_gap_without_spin_orbit_coupling_eV": 4.34, "spin_orbit_coupling_included": true, "bare_ionisation_energy_eV": 6.93, "bare_electron_affinity_eV": 1.88}, "film": {"formula": "InSe", "space_group": "R3m", "lattice_lengths_A": [4.022, 4.022, 25.297], "face": "(0001)", "cells_in_the_ending": 1, "outer_planes_before_relaxing": "Se, In at 1.3 Å", "on_the_relaxed_bare_face": "each element's outermost atom lies at a depth of 0.0 Å for Se and 1.3 Å for In", "note": "The lattice lengths are the unstrained crystal's, and the bare levels the strained film's.", "hse06_gap_eV": 1.12, "r2scan_rvv10_gap_without_spin_orbit_coupling_eV": 0.8, "spin_orbit_coupling_included": true, "bare_ionisation_energy_eV": 5.67, "bare_electron_affinity_eV": 4.55}, "fit": "6 cells of InSe(0001) on 5 of SrHCl(001), with [1-210] along [100], in 83.4 Å² and 162 atoms; the film is strained by +1.6% and −2.3% in the plane and +0.4% along its normal", "values": {"valence_offset_eV": 1.3, "conduction_offset_eV": -2.62, "work_of_separation_J_per_m2": 0.18, "shortest_distance_across_A": 3.41, "interface_dipole_eV": 0.04, "alignment": "straddling (type I), with the lower conduction edge in InSe and the higher valence edge in InSe"}, "standard_errors": {}, "definitions": {"valence_offset_eV": "The film's valence edge less the substrate's.", "conduction_offset_eV": "The film's conduction edge less the substrate's.", "work_of_separation_J_per_m2": "The energy to part the interface into two relaxed slabs, with the film still strained.", "shortest_distance_across_A": "The shortest distance between an atom of the substrate and one of the film.", "interface_dipole_eV": "How far joining raises the film's levels against the substrate's, from where a common vacuum level puts them."}, "search": ["the learned potential PET-MAD, with D3's dispersion, relaxed 32 placings, and has a work of separation of 0.26 J/m² for this one", "SrHCl ends, before relaxing and in one cell of its face, in Cl, Sr at 1.0 Å, H₂ at 2.4 Å", "InSe ends, before relaxing and in one cell of its face, in Se, In at 1.3 Å"], "other_endings": [], "bonding": "shortest distance across 3.41 Å (Se–Cl, the film's atom first); contacts within 1.17 times their covalent radii and 0.7 Å of both atoms' shortest: none", "structure": {"cell_A": [[4.085, 0.0, 0.0], [0.0, 20.423, 0.0], [0.0, 0.0, 57.6]], "symbols": "Cl Sr H H Sr Cl Cl Sr H H Sr Cl Cl Sr H H Sr Cl Cl Sr H H Sr Cl Cl Sr H H Sr Cl Cl Sr H H Sr Cl Cl Sr H H Sr Cl Cl Sr H H Sr Cl Cl Sr H H Sr Cl Cl Sr H H Sr Cl Cl Sr H H Sr Cl Cl Sr H H Sr Cl Cl Sr H H Sr Cl Cl Sr H H Sr Cl Cl Sr H H Sr Cl Se In In Se Se In In Se Se In In Se Se In In Se Se In In Se Se In In Se Se In In Se Se In In Se Se In In Se Se In In Se Se In In Se Se In In Se Se In In Se Se In In Se Se In In Se Se In In Se Se In In Se Se In In Se", "substrate_atoms": 90, "positions_from_the_learned_potential_A": [[2.04, 0.0, 6.69], [0.0, 2.05, 7.8], [0.0, 0.0, 9.2], [2.04, 2.04, 9.2], [2.04, 0.0, 10.6], [0.0, 2.04, 11.65], [2.04, 0.0, 13.71], [0.0, 2.04, 14.74], [0.0, 0.0, 16.15], [2.04, 2.04, 16.15], [2.04, 0.0, 17.56], [0.0, 2.04, 18.59], [2.04, 0.0, 20.65], [0.0, 2.04, 21.73], [0.0, 0.01, 23.1], [2.05, 2.05, 23.1], [2.04, 0.0, 24.52], [0.01, 2.05, 25.51], [2.04, 4.09, 6.69], [0.0, 6.13, 7.8], [0.0, 4.09, 9.2], [2.04, 6.13, 9.2], [2.04, 4.09, 10.6], [0.0, 6.13, 11.65], [2.04, 4.08, 13.71], [0.0, 6.13, 14.74], [0.0, 4.08, 16.15], [2.04, 6.13, 16.15], [2.04, 4.08, 17.56], [0.0, 6.13, 18.59], [2.04, 4.08, 20.65], [0.0, 6.14, 21.74], [0.0, 4.08, 23.1], [2.04, 6.13, 23.08], [2.05, 4.09, 24.52], [4.08, 6.17, 25.4], [2.04, 8.17, 6.69], [0.0, 10.21, 7.8], [0.0, 8.17, 9.2], [2.04, 10.21, 9.2], [2.04, 8.17, 10.6], [0.0, 10.21, 11.65], [2.04, 8.17, 13.71], [0.0, 10.21, 14.74], [0.0, 8.17, 16.15], [2.04, 10.21, 16.15], [2.04, 8.17, 17.56], [0.0, 10.21, 18.59], [2.04, 8.17, 20.65], [0.0, 10.22, 21.73], [0.0, 8.19, 23.07], [2.04, 10.23, 23.09], [2.05, 8.19, 24.51], [0.0, 10.2, 25.5], [2.04, 12.26, 6.69], [0.0, 14.3, 7.8], [0.0, 12.26, 9.2], [2.04, 14.3, 9.2], [2.04, 12.26, 10.6], [0.0, 14.3, 11.65], [2.04, 12.25, 13.71], [0.0, 14.3, 14.74], [0.0, 12.25, 16.15], [2.04, 14.3, 16.15], [2.04, 12.25, 17.56], [0.0, 14.3, 18.59], [2.04, 12.25, 20.65], [0.0, 14.28, 21.72], [0.0, 12.25, 23.1], [2.04, 14.27, 23.09], [2.04, 12.25, 24.54], [0.01, 14.28, 25.51], [2.04, 16.34, 6.69], [0.0, 18.38, 7.8], [0.0, 16.34, 9.2], [2.04, 18.38, 9.2], [2.04, 16.34, 10.6], [0.0, 18.38, 11.65], [2.04, 16.34, 13.71], [0.0, 18.38, 14.74], [0.0, 16.34, 16.15], [2.04, 18.38, 16.15], [2.04, 16.34, 17.56], [0.0, 18.38, 18.59], [2.04, 16.34, 20.65], [4.08, 18.38, 21.75], [0.0, 16.3, 23.07], [2.04, 18.38, 23.08], [2.04, 16.3, 24.5], [4.07, 18.34, 25.38], [2.18, 20.04, 50.91], [0.14, 0.72, 49.63], [0.13, 0.72, 46.84], [0.13, 3.03, 45.57], [0.13, 0.74, 42.45], [2.17, 1.85, 41.17], [2.17, 1.86, 38.38], [0.13, 0.76, 37.1], [2.17, 1.88, 33.98], [0.13, 2.97, 32.72], [2.18, 20.02, 29.98], [2.17, 1.86, 28.63], [0.14, 16.64, 50.91], [2.18, 17.74, 49.63], [2.17, 17.74, 46.84], [2.17, 20.04, 45.57], [2.17, 17.76, 42.45], [0.13, 18.86, 41.17], [0.13, 18.88, 38.38], [2.17, 17.78, 37.1], [0.13, 18.9, 33.98], [2.17, 20.0, 32.74], [0.13, 16.6, 29.92], [0.14, 18.94, 28.7], [2.18, 13.24, 50.91], [0.14, 14.34, 49.63], [0.13, 14.34, 46.84], [0.13, 16.64, 45.57], [0.13, 14.36, 42.45], [2.17, 15.46, 41.17], [2.17, 15.47, 38.38], [0.13, 14.37, 37.1], [2.17, 15.49, 33.98], [0.13, 16.59, 32.71], [2.18, 13.22, 29.9], [2.17, 15.54, 28.59], [0.14, 9.83, 50.91], [2.18, 10.93, 49.63], [2.17, 10.94, 46.84], [2.17, 13.24, 45.57], [2.17, 10.95, 42.45], [0.13, 12.06, 41.17], [0.13, 12.07, 38.38], [2.17, 10.97, 37.1], [0.13, 12.09, 33.98], [2.17, 13.2, 32.71], [0.13, 9.77, 29.87], [0.14, 12.1, 28.61], [2.18, 6.43, 50.91], [0.14, 7.53, 49.63], [0.13, 7.53, 46.84], [0.13, 9.83, 45.57], [0.13, 7.55, 42.45], [2.17, 8.65, 41.17], [2.17, 8.67, 38.38], [0.13, 7.56, 37.1], [2.17, 8.69, 33.98], [0.13, 9.78, 32.69], [2.18, 6.35, 29.93], [2.17, 8.64, 28.57], [0.14, 3.02, 50.91], [2.18, 4.12, 49.63], [2.17, 4.13, 46.84], [2.17, 6.43, 45.57], [2.17, 4.15, 42.45], [0.13, 5.25, 41.17], [0.13, 5.26, 38.38], [2.17, 4.16, 37.1], [0.13, 5.28, 33.98], [2.17, 6.39, 32.72], [0.13, 2.92, 29.95], [0.14, 5.22, 28.67]], "relaxed_positions_A": [[2.04, 0.0, 6.69], [0.0, 2.05, 7.8], [0.0, 0.0, 9.2], [2.04, 2.04, 9.2], [2.04, 0.0, 10.6], [0.0, 2.04, 11.65], [2.04, 0.0, 13.71], [0.0, 2.04, 14.74], [0.0, 0.0, 16.15], [2.04, 2.04, 16.15], [2.04, 0.0, 17.56], [0.0, 2.04, 18.59], [2.04, 0.0, 20.65], [0.0, 2.05, 21.66], [-0.0, 0.01, 23.06], [2.04, 2.05, 23.06], [2.04, 0.01, 24.43], [0.01, 2.05, 25.56], [2.04, 4.09, 6.69], [0.0, 6.13, 7.8], [0.0, 4.09, 9.2], [2.04, 6.13, 9.2], [2.04, 4.09, 10.6], [0.0, 6.13, 11.65], [2.04, 4.08, 13.71], [0.0, 6.13, 14.74], [0.0, 4.08, 16.15], [2.04, 6.13, 16.15], [2.04, 4.08, 17.56], [0.0, 6.13, 18.59], [2.04, 4.08, 20.65], [-0.0, 6.14, 21.68], [0.0, 4.08, 23.07], [2.04, 6.13, 23.06], [2.04, 4.09, 24.44], [4.07, 6.16, 25.47], [2.04, 8.17, 6.69], [0.0, 10.21, 7.8], [0.0, 8.17, 9.2], [2.04, 10.21, 9.2], [2.04, 8.17, 10.6], [0.0, 10.21, 11.65], [2.04, 8.17, 13.71], [0.0, 10.21, 14.74], [0.0, 8.17, 16.15], [2.04, 10.21, 16.15], [2.04, 8.17, 17.56], [0.0, 10.21, 18.59], [2.04, 8.17, 20.65], [0.0, 10.22, 21.67], [-0.0, 8.19, 23.06], [2.04, 10.22, 23.08], [2.04, 8.18, 24.46], [0.0, 10.2, 25.57], [2.04, 12.26, 6.69], [0.0, 14.3, 7.8], [0.0, 12.26, 9.2], [2.04, 14.3, 9.2], [2.04, 12.26, 10.6], [0.0, 14.3, 11.65], [2.04, 12.25, 13.71], [0.0, 14.3, 14.74], [0.0, 12.25, 16.15], [2.04, 14.3, 16.15], [2.04, 12.25, 17.56], [0.0, 14.3, 18.59], [2.04, 12.25, 20.65], [0.0, 14.29, 21.67], [0.0, 12.25, 23.09], [2.04, 14.28, 23.08], [2.04, 12.25, 24.48], [0.01, 14.29, 25.58], [2.04, 16.34, 6.69], [0.0, 18.38, 7.8], [0.0, 16.34, 9.2], [2.04, 18.38, 9.2], [2.04, 16.34, 10.6], [0.0, 18.38, 11.65], [2.04, 16.34, 13.71], [0.0, 18.38, 14.74], [0.0, 16.34, 16.15], [2.04, 18.38, 16.15], [2.04, 16.34, 17.56], [0.0, 18.38, 18.59], [2.04, 16.34, 20.65], [4.08, 18.37, 21.68], [-0.0, 16.31, 23.06], [2.04, 18.38, 23.06], [2.04, 16.32, 24.45], [4.07, 18.36, 25.45], [2.18, 20.04, 51.0], [0.14, 0.72, 49.72], [0.13, 0.72, 46.93], [0.13, 3.02, 45.66], [0.14, 0.74, 42.54], [2.18, 1.84, 41.26], [2.18, 1.86, 38.47], [0.13, 0.75, 37.19], [2.18, 1.88, 34.07], [0.13, 2.97, 32.8], [2.19, 20.02, 30.07], [2.17, 1.86, 28.74], [0.14, 16.64, 51.0], [2.18, 17.74, 49.72], [2.18, 17.74, 46.93], [2.18, 20.04, 45.66], [2.18, 17.76, 42.54], [0.14, 18.86, 41.26], [0.13, 18.87, 38.47], [2.18, 17.77, 37.19], [0.14, 18.89, 34.07], [2.18, 20.0, 32.82], [0.13, 16.59, 30.01], [0.15, 18.93, 28.81], [2.18, 13.23, 51.0], [0.14, 14.33, 49.72], [0.13, 14.34, 46.93], [0.13, 16.64, 45.66], [0.14, 14.36, 42.54], [2.18, 15.46, 41.26], [2.18, 15.47, 38.47], [0.13, 14.37, 37.19], [2.18, 15.49, 34.07], [0.13, 16.59, 32.79], [2.18, 13.22, 30.0], [2.17, 15.52, 28.71], [0.14, 9.83, 51.0], [2.18, 10.93, 49.72], [2.18, 10.93, 46.93], [2.18, 13.23, 45.66], [2.18, 10.95, 42.54], [0.14, 12.05, 41.26], [0.13, 12.07, 38.47], [2.18, 10.97, 37.19], [0.14, 12.09, 34.07], [2.18, 13.19, 32.79], [0.13, 9.77, 29.97], [0.14, 12.1, 28.73], [2.18, 6.43, 51.0], [0.14, 7.53, 49.72], [0.13, 7.53, 46.93], [0.13, 9.83, 45.66], [0.14, 7.55, 42.54], [2.18, 8.65, 41.26], [2.18, 8.66, 38.47], [0.13, 7.56, 37.19], [2.18, 8.68, 34.07], [0.14, 9.78, 32.78], [2.18, 6.37, 30.02], [2.17, 8.65, 28.69], [0.14, 3.02, 51.0], [2.18, 4.12, 49.72], [2.18, 4.12, 46.93], [2.18, 6.43, 45.66], [2.18, 4.14, 42.54], [0.14, 5.25, 41.26], [0.13, 5.26, 38.47], [2.18, 4.16, 37.19], [0.14, 5.28, 34.07], [2.18, 6.38, 32.8], [0.13, 2.93, 30.03], [0.14, 5.24, 28.78]], "largest_force_eV_per_A": 0.046}, "run_times": ["structure search with the learned potential PET-MAD and D3 (162 atoms): 236 s on 16 vCPUs (AMD EPYC).", "r²SCAN+rVV10 potentials and edges of a bulk crystal in our DFT code, 2 runs (4 to 6 atoms): 6 to 8 s each on 16 vCPUs (AMD EPYC, Intel Xeon).", "HSE06 band edges of a bulk crystal in our DFT code, 2 runs (4 to 6 atoms): 13 to 14 s each on 16 vCPUs (AMD EPYC, Intel Xeon).", "r²SCAN+rVV10 relaxation of a slab in our DFT code, 3 runs (72 to 162 atoms): 58 to 773 s each on 16 vCPUs (AMD EPYC).", "r²SCAN+rVV10 single point of a slab in our DFT code, 3 runs (72 to 162 atoms): 38 to 429 s each on 16 vCPUs (AMD EPYC, Intel Xeon)."]}